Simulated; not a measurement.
{"formula": "Fr2NaAsO4", "space_group": "P2_1/m", "property": "Bader charges", "method": {"name": "r²SCAN, with Bader's analysis of the density", "program": "our DFT code", "known_error": "In our tests on over 100 crystals, our DFT code's and VASP's mean charges of an element differed by 0.01 e in the median, and by about 0.3 e at most, in perchlorates, where our DFT code's match a calculation with all the electrons."}, "notes": ["A Bader charge is not an oxidation state: in a salt it's usually smaller, and in an alloy it also counts how the atoms share the space.", "Our own script averages the atoms' charges, and gives any maximum of the density on a bond between two like atoms of a non-metal or metalloid to those atoms.", "The values leave out spin–orbit coupling.", "The remaining notes are on the crystal's structure and ground state.", "Nearly all the compounds of Fr from which the hull is built are copies of like elements' compounds, so a missing competing phase is likelier than usual.", "The gap in r²SCAN is typically 20 to 30% too narrow, by our tests."], "structure": {"cell": {"a": 6.126, "b": 6.232, "c": 8.494, "beta": 92.43}, "sites": [["Fr", "2e", 0.1657, 0.25, 0.1881], ["Fr", "2e", 0.7034, 0.25, 0.4936], ["Na", "2e", 0.6393, 0.25, 0.9778], ["As", "2e", 0.2127, 0.25, 0.7678], ["O", "2e", 0.2024, 0.25, 0.568], ["O", "2e", 0.9543, 0.25, 0.8341], ["O", "4f", 0.3516, 0.0308, 0.8382]], "relaxed_in": "r²SCAN", "starting_structure": "a guess, made by putting other elements into another crystal's structure, with its cell estimated from like compounds, by learned potentials and a fit to DFT's volumes"}, "values": {"mean_charges_e": {"Fr": 0.87, "Na": 0.89, "As": 2.73, "O": -1.34}, "mean_basin_volumes_Å3": {"Fr": 37.2, "Na": 8.6, "As": 7.8, "O": 17.8}}, "ground_state": {"method": "r²SCAN", "program": "our DFT code", "energy_above_hull_meV_per_atom": 0, "magnetic_order": "none"}, "run_times": {"this_property": ["Our DFT code, r²SCAN single point with Bader charges (16 atoms, 120 k-points): 10 s on 16 vCPUs (AMD EPYC)."]}}